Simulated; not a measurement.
{"formula": "IrB", "space_group": "Cmcm", "property": "plasma frequency and Fermi velocity", "method": {"name": "r²SCAN", "program": "The DFT code and BoltzTraP2 26.3.1", "known_error": "In our tests on 28 metals, its plasma frequencies missed the measured ones by 13% in the median and were mostly too high, most of all in the magnets Fe and FeSn, at 1.7 and 2.6 times the measured."}, "notes": ["BoltzTraP2 interpolated the bands from 701 irreducible k-points. The sums over the Fermi surface are at 300 K, without spin–orbit coupling. The plasma frequency is Drude's, unscreened. All electrons are taken to have one mean free path λ, which isn't calculated. Correlations that make electrons heavier are left out."], "caution": "The crystal's structure or ground state is in some doubt; see the notes after the results.", "values": {"plasma_frequency_eV": 3.64, "rms_fermi_velocity_1e5_m_per_s": 7.37, "resistivity_times_mean_free_path_1e-16_ohm_m2": 29.4, "lowest_plasma_frequency_eV": 2.81, "highest_plasma_frequency_eV": 4.25, "resistivity_times_mean_free_path_along_best_axis_1e-16_ohm_m2": 22.0, "resistivity_times_mean_free_path_along_worst_axis_1e-16_ohm_m2": 50.7}, "structure": {"cell": {"a": 3.984, "b": 5.853, "c": 3.944}, "sites": [["Ir", "4c", 0, 0.2466, 0.25], ["B", "4c", 0, 0.6057, 0.25]], "relaxed_in": "r²SCAN", "starting_structure": "a guess, made by putting other elements into another crystal's structure, and relaxing or resizing it with learned potentials"}, "ground_state": {"method": "r²SCAN", "program": "dft", "energy_above_hull_meV_per_atom": 0, "magnetic_order": "none"}, "notes_on_the_results": {"notes": ["The plasma frequency is 4.25 eV along a, 3.71 along c and 2.81 along b, with a root mean square of 3.64.", "The resistivity times λ is 22.0 × 10⁻¹⁶ Ω m² along a, 27.0 along c and 50.7 along b, with a harmonic mean of 29.4.", "The remaining notes are on the crystal's structure and ground state.", "The crystal's relaxation began in space group Pnma with 8 atoms in the primitive cell, and ended within 0.03 Å of the higher symmetry of space group Cmcm.", "Learned potentials relaxed some other structures of this formula and put them higher, and DFT didn't calculate them, so one may still be lower."]}, "run_times": {"this_property": ["r²SCAN single point with band energies, 3 runs (4 atoms, 1,000 k-points): from 10 s (bands at 270 k-points) to 12 s (bands at 701 k-points) on 4 vCPUs (AMD EPYC), summing to 32 s.", "BoltzTraP2, band interpolation and Boltzmann transport, 2 runs (4 atoms, 3 bands): 6 s (270 irreducible k-points) and 7 s (701 irreducible k-points) on 4 vCPUs (AMD EPYC).", "Together these used 3.0 vCPU-minutes."]}}